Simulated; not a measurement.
{"formula": "YMg4Ir", "space_group": "Pmma", "property": "orbital make-up of the electronic states", "method": {"name": "r²SCAN, with Löwdin's projections of the states", "program": "our DFT code", "known_error": "In our tests on 61 crystals, our DFT code and VASP agreed within 0.05 eV on a centre and 1 point on a share nine times in ten, but another choice of orbitals often changes a share by 10 to 60% of itself, and typically moves a centre by 0.1 eV, or by 0.3 for an early metal's d and 0.7 for a metal's p."}, "notes": ["Our DFT code projects the states on free atoms' orbitals, made orthogonal by Löwdin's method, and our own script averages over energy, so counts and shares are approximate.", "A shell's centre is the mean energy of the middle 80% of its filled states, over all its element's atoms, and its marks are the means around their 10% and 90% points. Its count includes its share of the bonds, so a formally empty shell has one too.", "Energies are from the Fermi level, and states are counted down to −12 eV, or −17 for Y 4d. A shell may have gaps between its marks, so its centre is a mean and needn't be a level. Weight in a distant band can pull a mark far out, and the centre too.", "Densities of states are of both spins, and are converged to about 5%, except beside narrow peaks and in dips. Those at the Fermi level are averaged over about 0.1 eV, so beside a steep edge they take in its tail.", "The d shell of Y is wide enough to take in part of the neighbours' states, so its weight in the filled states and at the Fermi level can be too high.", "These states are calculated without spin–orbit coupling, which would split Ir 5d."], "caution": "Some of these results are doubtful; see the notes after them.", "structure": {"cell": {"a": 8.459, "b": 4.286, "c": 7.319}, "sites": [["Y", "2e", 0.25, 0, 0.4092], ["Mg", "2a", 0, 0, 0], ["Mg", "2f", 0.25, 0.5, 0.0404], ["Mg", "4j", 0.0677, 0.5, 0.6964], ["Ir", "2e", 0.25, 0, 0.7844]], "relaxed_in": "r²SCAN", "starting_structure": "a guess, made by putting other elements into a known structure and scaling its cell"}, "values": {"filled_shells": {"Y 4d": {"electrons_per_atom": 2.5, "centre_eV": -1.54, "lower_mark_eV": -3.5, "upper_mark_eV": -0.2}, "Ir 5d": {"electrons_per_atom": 8.7, "centre_eV": -2.46, "lower_mark_eV": -3.4, "upper_mark_eV": -1.4}}, "states_at_the_fermi_level_per_eV_per_atom": 0.53, "mean_states_per_eV_per_atom_in_ranges_from_the_fermi_level": {"−1.5 to 0 eV": 0.5, "−0.3 to 0 eV": 0.5, "0 to 0.3 eV": 0.47, "0 to 1.5 eV": 0.48}, "shares_at_the_fermi_level_percent": {"Y 4d": 35, "Ir 5d": 12, "the rest": 53}, "states_at_the_fermi_level_per_eV_per_atom_of_its_element": {"Y 4d": 1.09, "Ir 5d": 0.38}}, "ground_state": {"method": "r²SCAN", "program": "our DFT code", "energy_above_hull_meV_per_atom": 42, "magnetic_order": "none"}, "notes_on_the_results": {"notes": ["Within 1.5 eV of the Fermi level the density of states, per eV and atom and averaged over about 0.1 eV, is highest (0.63) at −1.45 eV. Within 1.5 eV of the Fermi level it is lowest (0.33) at +1.20 eV.", "The rest of the states lies in shells that aren't named, such as most elements' outer s, or in no orbital, as between the atoms. At the Fermi level it is so large that the named shells are a poor description. Most metals' empty p shells aren't projected on, so their neighbours' counts and shares take in part of that weight."]}, "run_times": {"this_property": ["Our DFT code, r²SCAN single point with density of states (12 atoms, 200 k-points, 1,080-point k-mesh for the density of states): 26 s on 16 vCPUs (AMD EPYC)."]}}